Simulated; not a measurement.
{"formula": "TaNi6Al", "space_group": "P4/mmm", "property": "orbital make-up of the electronic states", "method": {"name": "r²SCAN, with Löwdin's projections of the states", "program": "our DFT code", "known_error": "In our tests on 61 crystals, our DFT code and VASP agreed within 0.05 eV on a centre and 1 point on a share nine times in ten, but another choice of orbitals often changes a share by 10 to 60% of itself, and typically moves a centre by 0.1 eV, or by 0.3 for an early metal's d and 0.7 for a metal's p."}, "notes": ["Our DFT code projects the states on free atoms' orbitals, made orthogonal by Löwdin's method, and our own script averages over energy, so counts and shares are approximate.", "A shell's centre is the mean energy of the middle 80% of its filled states, over all its element's atoms, and its marks are the means around their 10% and 90% points. Its count includes its share of the bonds, so a formally empty shell has one too.", "Energies are from the Fermi level, and states are counted down to −12 eV, or −17 for Ta 5d and Al 3p. A shell may have gaps between its marks, so its centre is a mean and needn't be a level. Weight in a distant band can pull a mark far out, and the centre too.", "Densities of states are of both spins, and are converged to about 5%, except beside narrow peaks and in dips. Those at the Fermi level are averaged over about 0.1 eV, so beside a steep edge they take in its tail.", "The rest of the states lies in shells that aren't named, such as most elements' outer s, or in no orbital, as between the atoms. Most metals' empty p shells aren't projected on, so their neighbours' counts and shares take in part of that weight.", "These states are calculated without spin–orbit coupling, which would split Ta 5d."], "structure": {"cell": {"a": 3.594, "c": 7.097}, "sites": [["Ta", "1a", 0, 0, 0], ["Ni", "1c", 0.5, 0.5, 0], ["Ni", "1d", 0.5, 0.5, 0.5], ["Ni", "4i", 0, 0.5, 0.2542], ["Al", "1b", 0, 0, 0.5]], "relaxed_in": "r²SCAN", "starting_structure": "a guess, made by putting other elements into another crystal's structure, and relaxing or resizing it with learned potentials"}, "values": {"filled_shells": {"Ta 5d": {"electrons_per_atom": 4.1, "centre_eV": -3.79, "lower_mark_eV": -5.6, "upper_mark_eV": -1.5}, "Ni 3d": {"electrons_per_atom": 8.9, "centre_eV": -2.27, "lower_mark_eV": -4.1, "upper_mark_eV": -0.9}, "Al 3p": {"electrons_per_atom": 2.5, "centre_eV": -4.41, "lower_mark_eV": -7.3, "upper_mark_eV": -1.7}}, "states_at_the_fermi_level_per_eV_per_atom": 0.13, "mean_states_per_eV_per_atom_in_ranges_from_the_fermi_level": {"−1.5 to 0 eV": 1.37, "−0.3 to 0 eV": 0.29, "0 to 0.3 eV": 0.15, "0 to 1.5 eV": 0.61}, "shares_at_the_fermi_level_percent": {"Ni 3d": 57, "Al 3p": 18, "Ta 5d": 8, "the rest": 16}, "states_at_the_fermi_level_per_eV_per_atom_of_its_element": {"Ta 5d": 0.088, "Ni 3d": 0.099, "Al 3p": 0.19}}, "ground_state": {"method": "r²SCAN", "program": "our DFT code", "energy_above_hull_meV_per_atom": 0, "magnetic_order": "none"}, "notes_on_the_results": {"notes": ["Within 1.5 eV of the Fermi level the density of states, per eV and atom and averaged over about 0.1 eV, is highest (2.66) at −1.45 eV. Within 1.5 eV of the Fermi level it is lowest (0.13) at +0.05 eV."]}, "run_times": {"this_property": ["Our DFT code, r²SCAN single point with density of states (8 atoms, 500 k-points, 3,240-point k-mesh for the density of states): 44 s on 4 vCPUs (AMD EPYC)."]}}